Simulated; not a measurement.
{"formula": "La5In3O", "space_group": "I4/mcm", "property": "relaxed structure and formation energy", "method": {"name": "r²SCAN", "program": "dft", "known_error": "On alloys and other crystals with few anions or none in our tests, it missed measured formation enthalpies by 0.05 eV per atom and volumes by 1.5% on average. Its competing phases and elements may have used one too. Put on one zero, their energies agreed within 0.13 meV per atom in nine of ten, but about one magnetic run in fifty ended in another state."}, "notes": ["A learned potential took the relaxation's first steps, and DFT finished it. No distortion of lower symmetry was looked for, except any that an order of spins or orbitals brings, so the crystal may be unstable against one.", "The hull is built from a list of measured and predicted phases of these elements, in the same method. Most of those were relaxed by a learned potential and then loosely by DFT, which in a few left the potential's cell as it was.", "The states at the Fermi level are averaged over about 0.1 eV.", "A label such as La1 counts that element's sites, in the structure's order.", "The formation energy is relative to double hcp La, tetragonal In and O₂ molecules.", "Our list of phases has no other structure of this formula, so none was compared."], "values": {"formation_energy_eV_per_atom": -1.167, "energy_above_hull_meV_per_atom": 12, "cohesive_energy_eV_per_atom": 4.47, "band_gap_eV": 0.0, "states_at_fermi_level_per_eV_per_atom": 0.5, "unenhanced_sommerfeld_coefficient_mJ_per_K2_per_mol_of_atoms": 1.19, "density_g_per_cm3": 6.31, "volume_Å3_per_atom": 30.87, "magnetic_order": "none", "dimensions_of_bonding": 3, "is_polar": false, "nearest_neighbours_Å": {"La–O": 2.39, "In–In": 3.02, "La–In": 3.38}, "neighbours": {"La1": "6 In (4 at 3.41 and 2 at 3.75 Å) and 8 La at 4.00 Å", "La2": "1 O at 2.39 Å, 5 In (2 at 3.38 and 3 at 3.54 Å) and 6 La at 3.61 to 4.00 Å", "In1": "10 La (8 at 3.54 and 2 at 3.75 Å)", "In2": "1 In at 3.02 Å and 8 La (4 at 3.38, 2 at 3.41 and 2 at 3.54 Å)", "O": "4 La at 2.39 Å [OLa₄ tetrahedron]"}, "lowest_mixture_of_other_formulas": [{"formula": "La3InO", "space_group": "Pm-3m", "share_of_atoms": 0.556, "formation_energy_eV_per_atom": -1.595, "structure_is_by_analogy": true}, {"formula": "LaIn", "space_group": "I4/mmm", "share_of_atoms": 0.444, "formation_energy_eV_per_atom": -0.66, "structure_is_from": "our own calculations"}], "energy_above_that_mixture_meV_per_atom": 12}, "structure": {"cell": {"a": 8.604, "c": 15.01}, "sites": [["La", "4c", 0, 0, 0], ["La", "16l", 0.1581, 0.6581, 0.1557], ["In", "4a", 0, 0, 0.25], ["In", "8h", 0.3761, 0.8761, 0], ["O", "4b", 0, 0.5, 0.25]], "relaxed_in": "r²SCAN", "before_relaxation": {"source": "a guess, made by putting other elements into another crystal's structure, and relaxing or resizing it with learned potentials", "space_group": "I4/mcm", "cell": {"a": 8.559, "c": 14.811}, "sites": [["La", "4c", 0, 0, 0], ["La", "16l", 0.1582, 0.6582, 0.1546], ["In", "4a", 0, 0, 0.25], ["In", "8h", 0.3741, 0.8741, 0], ["O", "4b", 0, 0.5, 0.25]]}}, "notes_on_the_results": {"notes": ["The relaxed crystal is itself among the listed phases, one built by analogy with a form of Ce₅Pb₃O.", "No lower state came from starting with parallel spins. The first, coarse run had moments, which died in the relaxation."]}, "run_times": {"relaxation_and_ground_state": ["The learned potential PET-MAD, first guess at the structure, which DFT may not use (18 atoms): 10 s on 4 vCPUs (AMD EPYC).", "r²SCAN single point, 2 runs (18 atoms): 20 s (75 k-points, light settings) and 30 s (16 k-points, spin-polarised) on 4 vCPUs (AMD EPYC).", "r²SCAN single point, 3 runs (18 atoms): from 14 s to 22 s (both of those: 75 k-points, spin-polarised, light settings) on 16 vCPUs (AMD EPYC), summing to 54 s.", "r²SCAN relaxation (18 atoms, 75 k-points, spin-polarised, 5 steps): 41 s on 16 vCPUs (AMD EPYC).", "r²SCAN single point with band energies (18 atoms, 5×5×5 k-mesh, bands at 61 k-points): 32 s on 16 vCPUs (AMD EPYC).", "Together these used 38 vCPU-minutes."]}}